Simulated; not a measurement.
{"property": "segregation of a dopant, solute or vacancy to a planar fault", "host": "GaAs", "host_structure": "zinc-blende", "fault": "antiphase boundary on (1 1 0)", "guest": "Tl on a site of Ga, neutral", "series": ["Guests on sites of Ga at the antiphase boundary on (1 1 0) in zinc-blende GaAs"], "definition": "A segregation energy is that of the cell with the guest at a site, less that with it at the reference, 9.1 Å from the fault's middle. A negative one means that the fault binds the guest. The two elements change places across the boundary, so that as built like atoms bond, as many of each. As the clean fault relaxed, its two sides moved 0.3 Å sideways from the ideal structure's. The record is for this charge alone, which needn't be the stable one.", "method": "r²SCAN in VASP 6.6.1, with plane waves and PAW, in a fixed periodic cell of 216 sites, in which the faults lie 18 Å apart and the guest 11.3 Å from its images. The learned potential PET-MAD, which knows no charge, relaxed 20 starts, with the guest or its neighbours pushed off each site. r²SCAN relaxed every atom, from each ideal site, shaken and without symmetry. It took the PAW files As, Ga and Tl_d, and our own optimiser moved the atoms. Any Bader charges are critic2's, on VASP's grid, and any moments are within the PAW spheres. The plane waves had a cutoff of 350 eV, with Gaussian smearing of 0.01 eV, and energies are taken to zero width. The k-mesh was 2×2×1, shifted off Γ. Each final structure was run with and without spin, unless it had closed shells and a gap of over 0.4 eV, and the lower state kept. HSE06 and PBEsol repeated the main sites as single points on r²SCAN's structures, at 350 and 350 eV. The structures were scaled by 1.002 for PBEsol, which brings the pure host to that functional's own volume. HSE06 began from r²SCAN's spin, at the one k-point (¼, ¼, ¼) and with a coarser grid for the orbitals, and its energies add r²SCAN's change from those to its own mesh and grid. There is no spin–orbit coupling, and no vibration or temperature. Neighbours are listed out to 3.00 Å, or to 1.22 times the nearest one's distance if that is more. The clean fault's and the perfect crystal's values are from smaller cells, with their own meshes and cutoffs.", "known_errors": "No segregation energy has been checked against a measurement. Wider or longer cells moved ten guests' energies by 0.003 eV (3%) on average, and at most by 0.019. A search with about three times the starts, and harder shakes, changed one of 32 cases drawn at random by over 0.01 eV: an interstitial H, by 0.08. None of those guests had a lone pair. Any checks and tests that are quoted were made in another program, our DFT code, on like cells. On 33 cases in semiconductors, the two programs' segregation energies differed on average by 0.005 eV (2%) in r²SCAN and 0.004 (2%) in HSE06, and at most by 0.04 of 1.5 eV.", "doubts": ["Some of these results are doubtful; see the notes after them."], "segregation_energy_on_the_site_nearest_the_fault's_middle_eV": {"r2SCAN": -0.191, "HSE06": -0.177, "PBEsol": -0.166}, "agreement": "The methods agree on the sign. They span 0.025, or 14% of their mean size.", "sites": [{"height_ang": -0.95, "segregation_energy_eV": {"r2SCAN": -0.191, "HSE06": -0.177, "PBEsol": -0.166}, "r2SCAN": {"without_the_guest": {"neighbours_ang": "1 Ga at 2.415, 1 As at 2.460, 2 As at 2.480"}, "neighbours_ang": "1 Ga at 2.542, 1 As at 2.661, 2 As at 2.677", "move_off_the_site_ang": 0.16, "bader_charge_e": 0.2, "gap_on_a_mesh_that_misses_the_band_edges_eV": 1.35}}, {"height_ang": -3.02, "segregation_energy_eV": {"r2SCAN": -0.08, "HSE06": -0.076, "PBEsol": -0.074}, "r2SCAN": {"without_the_guest": {"neighbours_ang": "2 As at 2.452, 1 As at 2.465, 1 As at 2.487"}, "neighbours_ang": "2 As at 2.634, 1 As at 2.648, 1 As at 2.662", "move_off_the_site_ang": 0.01, "bader_charge_e": 0.4, "gap_on_a_mesh_that_misses_the_band_edges_eV": 1.33}}, {"height_ang": -5.05, "segregation_energy_eV": {"r2SCAN": 0.013}, "r2SCAN": {"without_the_guest": {"neighbours_ang": "1 As at 2.446, 1 As at 2.451, 2 As at 2.456"}, "neighbours_ang": "2 As at 2.630, 2 As at 2.634", "move_off_the_site_ang": 0.01, "bader_charge_e": 0.4, "gap_on_a_mesh_that_misses_the_band_edges_eV": 1.35}}, {"height_ang": -7.03, "segregation_energy_eV": {"r2SCAN": -0.046}, "r2SCAN": {"without_the_guest": {"neighbours_ang": "2 As at 2.455, 2 As at 2.462"}, "neighbours_ang": "2 As at 2.634, 2 As at 2.644", "move_off_the_site_ang": 0.01, "bader_charge_e": 0.4, "gap_on_a_mesh_that_misses_the_band_edges_eV": 1.36}}, {"height_ang": 9.05, "role": "the reference", "stands_at_eV": 0.0, "r2SCAN": {"without_the_guest": {"neighbours_ang": "4 As at 2.454"}, "neighbours_ang": "4 As at 2.633", "move_off_the_site_ang": 0.0, "bader_charge_e": 0.4, "gap_on_a_mesh_that_misses_the_band_edges_eV": 1.36}}], "relaxation_volume_at_the_reference_from_the_cell's_pressure_r2SCAN_ang3": 12.9, "clean_fault_r2SCAN": {"energy_mJ_per_m2": 497, "expansion_along_the_normal_ang": 0.044, "volume_for_each_site_ang3": 22.86}, "perfect_crystal_r2SCAN": {"space_group": "F-43m (216)", "unstrained_cell_to_which_the_indices_refer": {"a_ang": 5.672, "b_ang": 5.672, "c_ang": 5.672, "alpha": 90.0, "beta": 90.0, "gamma": 90.0}, "bulk_modulus_at_fixed_shape_and_sites_GPa": 74, "unstrained_gap_on_its_own_denser_mesh_eV": 0.98}, "structures_r2SCAN": {"about": "The atoms are those nearest the guest, in Å from it, with z along the fault's normal.", "cell_ang": [[0.0, 11.344, 0.0], [-12.032, 0.0, 0.0], [0.0, 0.0, 36.183]], "at_a_height_of_-0.95_ang": ["Tl 0.000 0.000 0.000", "Ga 0.001 -1.574 1.996", "As 0.001 -1.256 -2.346", "As 2.095 1.651 -0.229", "As -2.094 1.651 -0.229", "As 0.001 -0.102 3.938", "As -2.026 2.851 1.897", "As 2.027 2.851 1.897", "Ga 2.015 -2.612 -2.229", "Ga -2.013 -2.612 -2.229", "Ga -4.017 0.127 -0.122", "Ga 4.018 0.127 -0.122", "As 2.054 -2.907 1.910", "As -2.053 -2.907 1.910", "Ga 0.001 0.229 -4.263", "Ga 2.026 3.119 -2.212", "Ga -2.024 3.119 -2.212", "Ga -2.017 1.303 3.848", "Ga 2.019 1.303 3.848"], "at_the_reference": ["Tl 0.000 0.000 0.000", "As -2.139 -1.533 0.000", "As 2.141 -1.533 0.000", "As 0.001 1.521 -2.150", "As 0.001 1.520 2.151", "Ga -4.033 -0.006 0.000", "Ga 4.035 -0.007 0.000", "Ga 0.002 0.000 -4.051", "Ga 0.001 -0.002 4.052", "Ga -2.027 2.869 2.044", "Ga 2.029 2.869 2.044", "Ga -2.027 2.870 -2.044", "Ga 2.030 2.870 -2.044", "Ga -2.028 -2.877 -2.039", "Ga -2.028 -2.878 2.038", "Ga 2.030 -2.878 2.038", "Ga 2.031 -2.877 -2.039"]}, "notes_on_the_results": {"doubts": ["The two farthest sites differ by 0.046 eV, or 24% of the largest energy near the fault, so the reference is that uncertain."]}, "run_times": ["r²SCAN relaxation of the perfect crystal, in VASP (2 atoms): 119 s on 16 vCPUs (AMD EPYC).", "a search of a boundary's structures on the learned potential PET-MAD (36 atoms): 44 s on 16 vCPUs (AMD EPYC).", "r²SCAN relaxation of a fault, with single points of it and of the perfect crystal, in VASP (36 atoms): 2,932 s on 32 vCPUs (AMD EPYC).", "a search of a guest's sites and forms on the learned potential PET-MAD (216 atoms): 159 s on 16 vCPUs (AMD EPYC).", "r²SCAN runs of the wide cell without a guest, in VASP, 2 runs (216 atoms): 496 to 3,442 s each on 32 vCPUs (AMD EPYC, Intel Xeon).", "r²SCAN relaxation and single point of a guest at one site, in VASP, 5 runs (216 atoms): 1,966 to 2,458 s each on 32 vCPUs (AMD EPYC).", "HSE06 single points on r²SCAN's structures, in VASP, 3 runs (216 atoms): 2,143 to 4,050 s each on 32 vCPUs (AMD EPYC, Intel Xeon).", "PBEsol search for the perfect crystal's volume, in VASP (2 atoms): 22 s on 16 vCPUs (Intel Xeon).", "PBEsol single points on r²SCAN's structures, in VASP, 3 runs (216 atoms): 180 to 339 s each on 32 vCPUs (AMD EPYC, Intel Xeon)."]}